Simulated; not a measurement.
{"material": "C2/m Ni₃Sn₄(100) on Pnma YF₃(010)", "family": "metals on semiconductors and insulators", "design": {"substrate": "YF3", "film": "Ni3Sn4", "fit": 1}, "method": "One abrupt interface between two stoichiometric slabs in vacuum, at 0 K, with the film strained to the substrate. Indices are on the axes of each space group's standard setting. Each crystal was relaxed beforehand in r²SCAN+rVV10 in VASP. The learned potential PET-MAD ranked its faces and endings, and with D3 chose the arrangement, and but for magnetic metals and some other magnets set the film's thinning and inner displacements and each slab's far face, which DFT holds as they are. r²SCAN+rVV10 in our DFT code (PAW, 480 eV, dipole correction) relaxed up to 6 Å on each side of the interface, and the same atoms of each slab alone, for up to three pairs of endings. The values are those of the pair with the highest work of separation less the cost of its two cuts, which is the potential's less what the bare slabs gain in DFT. That pair's bare film is then compared, by its shape, with a table, made once beforehand, of the substrates that this library's calculations relaxed for the same cut of its face. Here the most like of them lies clearly above the lowest in a cell that tiles this one, of those with no more paired anions. So the film is also started from that lowest slab, strained to fit, and relaxed and run in the same way as the search's. It ends 0.35 J/m² lower, so the work of separation, the film's bare levels and the dipole are that film's. Band edges are those of the unstrained bulk crystals in HSE06, plus any spin–orbit shift, lined up by the atoms' potentials in each slab's middle, and followed to the interface along any field there. The spin–orbit shifts of YF₃ are from r²SCAN in VASP.", "check_against_measurements": {"summary": "The barriers were compared with published measurements on 249 pairs, whatever face was measured and with a pair's two barriers related by its measured gap, and were 0.45 eV off for electrons and 0.53 for holes (root mean square), with the largest misses on wide gaps. Their differences between two substrates under one metal beat predicting none, though for electrons only narrowly without the gaps of over 5 eV, but those between two metals on one substrate didn't: they were 0.44 eV off against 0.38, though 70% of those measured at 0.2 eV or more had the right sign. The works were compared with those of 62 pairs, mostly from liquid drops on ceramics or glass and then raised by 28% (the median by which the solid metals' calculated surface energies exceed their liquids' measured surface tensions), and were 0.76 J/m² too high on average, most of all on nitrides, SiC and diamond, and their differences were worse than predicting none (1.04 against 0.54 J/m²). The dipole is unchecked. Where two metals' barriers were calculated to differ by 0.65 eV or more, the measured difference was typically a third of that, so a ranking of metals is the calculation's, and may not hold in real contacts. The 25 electron barriers that were calculated at 0.6 eV or less, with 1.5 eV or more for holes, were 0.5 eV too low on average. About a fifth of the library was added after this comparison: most of its magnets, ordered alloys and semimetals, every crystal of over 24 atoms, and those with Pr, Nd or a noble gas. Eleven electron barriers with those metals, seven of them Cr's, were then 0.77 eV off, or 0.43 without Cr on BN, which was 2.2 eV too low. Three more were stopped unfinished.", "properties": {"electron barrier": {"bar": "missed, with an error in a change of substrate of 0.63 eV, against a bar of 0.40 and 1.31 for predicting no change", "least_change_taken_as_resolved": "0.65 eV"}, "hole barrier": {"bar": "missed, with an error in a change of substrate of 0.80 eV, against a bar of 0.40 and 1.71 for predicting no change", "least_change_taken_as_resolved": "0.8 eV"}}, "failed": {"a barrier's change between two metals on one substrate": "an error of 0.44 eV, against a bar of 0.40 and 0.38 for predicting no change", "work of separation": "an error in a change of 1.04 J/m², against a bar of 0.45 and 0.54 for predicting no change"}}, "known_limit": "Against measurements of liquid metals on crystals with a gap, this method's works of separation did worse than predicting no change. They are those of ideal, clean faces, and can be many times the measured ones, above all on diamond, SiC and nitrides.", "warnings": ["Nothing tests how far the two crystals would react in time, or whether this interface could be grown. Other faces, endings or oxygen contents can give very different values."], "caution": "Some of these results are doubtful; see the notes after them.", "substrate": {"formula": "YF3", "space_group": "Pnma", "lattice_lengths_A": [6.37, 6.835, 4.34], "face": "(010)", "cells_in_the_ending": 1, "outer_planes_before_relaxing": "F₂, Y₂F₂ at 1.3 Å, F₂ at 2.6 Å", "on_the_relaxed_bare_face": "each element's outermost atom lies at a depth of 0.0 Å for F and 1.3 Å for Y", "hse06_gap_eV": 10.31, "r2scan_rvv10_gap_without_spin_orbit_coupling_eV": 8.72, "spin_orbit_coupling_included": true, "bare_ionisation_energy_eV": 10.79, "bare_electron_affinity_eV": 0.47}, "film": {"formula": "Ni3Sn4", "space_group": "C2/m", "lattice_lengths_A": [12.135, 4.041, 5.201], "face": "(100)", "cells_in_the_ending": 1, "outer_planes_before_relaxing": "Ni, Sn at 0.8 Å, Sn at 2.0 Å, Ni at 2.5 Å", "on_the_relaxed_bare_face": "each element's outermost atom lies at a depth of 0.0 Å for Ni and 0.4 Å for Sn", "note": "The lattice lengths are the unstrained crystal's, and the bare levels the strained film's.", "bare_work_function_eV": 4.43}, "fit": "4 cells of Ni₃Sn₄(100) on 3 of YF₃(010), with [010] along [101], in 82.9 Å² and 200 atoms; the film is strained by +3.9% and −5.0% in the plane and +0.8% along its normal", "values": {"electron_barrier_eV": null, "hole_barrier_eV": null, "work_of_separation_J_per_m2": null, "shortest_distance_across_A": 1.98, "interface_dipole_eV": null}, "standard_errors": {}, "definitions": {"electron_barrier_eV": "The substrate's conduction edge less the Fermi level.", "hole_barrier_eV": "The Fermi level less the substrate's valence edge.", "work_of_separation_J_per_m2": "The energy to part the interface into two relaxed slabs, with the film still strained.", "shortest_distance_across_A": "The shortest distance between an atom of the substrate and one of the film.", "interface_dipole_eV": "How far joining raises the film's levels against the substrate's, from where a common vacuum level puts them."}, "search": ["YF₃ ends, before relaxing and in one cell of its face, in F₂, Y₂F₂ at 1.3 Å, F₂ at 2.6 Å", "Ni₃Sn₄ ends, before relaxing and in one cell of its face, in Ni, Sn at 0.8 Å, Sn at 2.0 Å, Ni at 2.5 Å"], "other_endings": ["with Ni₃Sn₄ ending in Sn, Ni at 0.5 Å, Ni at 1.3 Å, Sn at 1.8 Å, the search's own cells rank 0.16 J/m² behind in the same DFT, and that pair was taken no further", "with Ni₃Sn₄ ending in Sn, Ni at 0.8 Å, Sn at 1.7 Å, Sn at 2.9 Å, the search's own cells rank 0.21 J/m² behind in the same DFT, and that pair was taken no further"], "bonding": "shortest distance across 1.98 Å (Ni–F, the film's atom first); contacts within 1.17 times their covalent radii and 0.7 Å of both atoms' shortest: Ni–F 3.6 per nm² at 1.98–2.10 Å, Sn–Y 1.2 per nm² at 3.80 Å", "structure": {"cell_A": [[4.34, 6.37, 0.0], [-8.679, 6.37, 0.0], [0.0, 0.0, 46.08]], "symbols": "F F Y Y F F F F F F Y Y F F F F F F Y Y F F F F F F Y Y F F F F F F Y Y F F F F F F Y Y F F F F F F Y Y F F F F F F Y Y F F F F F F Y Y F F F F F F Y Y F F F F F F Y Y F F F F F F Y Y F F F F F F Y Y F F F F F F Y Y F F F F F F Y Y F F F F F F Y Y F F F F F F Y Y F F F F F F Y Y F F F F Sn Sn Ni Ni Sn Sn Ni Sn Sn Ni Ni Sn Sn Ni Sn Sn Ni Ni Sn Sn Ni Sn Sn Ni Ni Sn Sn Ni Sn Sn Ni Ni Sn Sn Ni Sn Sn Ni Ni Sn Sn Ni Sn Sn Ni Ni Sn Sn Ni Sn Sn Ni Ni Sn Sn Ni", "substrate_atoms": 144, "positions_from_the_learned_potential_A": [[-1.57, 10.56, 6.94], [-0.6, 7.38, 6.94], [-4.68, 5.56, 8.21], [-1.83, 8.74, 8.21], [-3.89, 9.69, 8.17], [-2.61, 6.5, 8.17], [-0.55, 7.42, 9.53], [-1.62, 10.61, 9.53], [-3.82, 11.7, 10.36], [-2.69, 8.51, 10.36], [-4.07, 7.21, 11.65], [-2.45, 10.39, 11.65], [-0.37, 9.42, 11.66], [-6.14, 6.23, 11.66], [-2.68, 8.5, 12.94], [-3.83, 11.68, 12.94], [-1.66, 10.61, 13.8], [-0.51, 7.43, 13.8], [-4.61, 5.54, 15.08], [-1.9, 8.72, 15.08], [-3.97, 9.69, 15.08], [-2.54, 6.5, 15.08], [-0.51, 7.43, 16.36], [-1.66, 10.61, 16.36], [-3.83, 11.68, 17.22], [-2.68, 8.5, 17.22], [-4.07, 7.2, 18.5], [-2.44, 10.39, 18.5], [-0.37, 9.42, 18.5], [-6.14, 6.24, 18.5], [-2.68, 8.5, 19.78], [-3.83, 11.68, 19.78], [-1.66, 10.61, 20.64], [-0.51, 7.43, 20.64], [-4.6, 5.52, 21.89], [-1.91, 8.71, 21.89], [-3.96, 9.69, 21.95], [-2.53, 6.5, 21.93], [-0.53, 7.42, 23.24], [-1.63, 10.58, 23.24], [-3.81, 11.67, 24.08], [-2.68, 8.49, 24.13], [-4.06, 7.19, 25.35], [-2.45, 10.38, 25.33], [-0.41, 9.39, 25.54], [-6.1, 6.26, 25.35], [-2.91, 8.57, 26.75], [-3.65, 11.78, 26.64], [2.77, 4.19, 6.94], [-4.94, 7.38, 6.94], [-4.68, 11.93, 8.21], [-6.17, 8.74, 8.21], [0.45, 3.32, 8.17], [-6.95, 6.5, 8.17], [-4.89, 7.42, 9.53], [2.72, 4.24, 9.53], [0.52, 5.33, 10.36], [-7.03, 8.51, 10.36], [0.27, 0.84, 11.65], [1.89, 4.02, 11.65], [-4.71, 9.42, 11.66], [2.54, 6.23, 11.66], [-7.02, 8.5, 12.94], [0.51, 5.31, 12.94], [2.68, 4.24, 13.8], [-4.85, 7.43, 13.8], [-4.61, 11.91, 15.08], [-6.24, 8.72, 15.08], [0.37, 3.32, 15.08], [-6.88, 6.5, 15.08], [-4.85, 7.43, 16.36], [2.68, 4.24, 16.36], [0.51, 5.31, 17.22], [-7.02, 8.5, 17.22], [0.27, 0.83, 18.5], [1.9, 4.02, 18.5], [-4.71, 9.42, 18.5], [2.54, 6.24, 18.5], [-7.02, 8.5, 19.78], [0.51, 5.31, 19.78], [2.68, 4.24, 20.64], [-4.85, 7.43, 20.64], [-4.61, 11.89, 21.89], [-6.24, 8.71, 21.88], [0.36, 3.31, 21.95], [-6.87, 6.49, 21.95], [-4.83, 7.42, 23.21], [2.68, 4.22, 23.21], [0.54, 5.34, 24.07], [-7.03, 8.47, 24.05], [0.29, 0.84, 25.3], [1.85, 3.97, 25.31], [-4.78, 9.45, 25.41], [2.61, 6.17, 25.46], [-7.17, 8.55, 26.62], [0.55, 5.29, 26.62], [-1.57, 4.19, 6.94], [-0.6, 1.01, 6.94], [-0.34, 5.56, 8.21], [-1.83, 2.38, 8.21], [-3.89, 3.32, 8.17], [1.73, 6.5, 8.17], [-0.55, 1.05, 9.53], [-1.62, 4.24, 9.53], [-3.82, 5.33, 10.36], [-2.69, 2.14, 10.36], [0.27, 7.21, 11.65], [-2.45, 4.02, 11.65], [-0.37, 3.05, 11.66], [-1.8, 6.23, 11.66], [-2.68, 2.13, 12.94], [-3.83, 5.31, 12.94], [-1.66, 4.24, 13.8], [-0.51, 1.06, 13.8], [-0.27, 5.54, 15.08], [-1.9, 2.35, 15.08], [-3.97, 3.32, 15.08], [1.8, 6.5, 15.08], [-0.51, 1.06, 16.36], [-1.66, 4.24, 16.36], [-3.83, 5.31, 17.22], [-2.68, 2.13, 17.22], [0.27, 7.2, 18.5], [-2.44, 4.02, 18.5], [-0.37, 3.05, 18.5], [-1.8, 6.24, 18.5], [-2.68, 2.13, 19.78], [-3.83, 5.31, 19.78], [-1.66, 4.24, 20.64], [-0.51, 1.06, 20.64], [-0.27, 5.53, 21.89], [-1.91, 2.35, 21.89], [-3.98, 3.31, 21.93], [1.8, 6.5, 21.94], [-0.54, 1.03, 23.23], [-1.66, 4.25, 23.22], [-3.8, 5.31, 24.07], [-2.73, 2.15, 24.06], [0.31, 7.19, 25.34], [-2.47, 4.05, 25.35], [-0.41, 3.1, 25.34], [-1.74, 6.26, 25.45], [-2.52, 2.07, 26.52], [-3.82, 5.37, 26.6], [-6.05, 7.1, 39.14], [1.25, 4.14, 38.24], [-5.34, 8.96, 37.36], [-0.78, 3.24, 36.71], [-7.4, 8.07, 36.2], [0.02, 5.02, 35.03], [0.11, 2.6, 34.15], [-8.44, 6.54, 33.31], [-1.1, 3.5, 32.17], [1.04, 1.95, 31.55], [-7.49, 5.84, 30.89], [1.12, 4.14, 30.24], [-6.23, 7.44, 29.07], [-4.08, 8.72, 28.46], [-1.71, 3.91, 39.14], [-3.09, 7.33, 38.24], [-1.0, 5.77, 37.36], [-5.12, 6.43, 36.71], [-3.06, 4.88, 36.2], [-4.32, 8.2, 35.03], [-4.22, 5.78, 34.15], [-4.1, 3.34, 33.31], [-5.45, 6.67, 32.16], [-3.36, 5.11, 31.52], [-3.11, 2.59, 30.9], [-3.15, 7.34, 30.26], [-2.26, 4.4, 29.18], [-0.11, 5.35, 28.48], [-3.88, 10.28, 39.14], [-0.92, 0.96, 38.24], [-7.51, 5.77, 37.36], [1.39, 6.43, 36.71], [-5.23, 11.25, 36.2], [-2.15, 1.83, 35.03], [2.28, 5.78, 34.15], [-6.27, 9.7, 33.32], [1.12, 6.71, 32.12], [3.16, 5.14, 31.65], [-5.26, 8.96, 30.91], [-0.91, 1.07, 30.13], [-4.87, 10.93, 29.22], [-6.95, 5.15, 28.43], [0.46, 7.1, 39.14], [-5.26, 4.14, 38.24], [-3.17, 2.59, 37.36], [-2.95, 9.61, 36.71], [-0.89, 8.07, 36.2], [-6.49, 5.02, 35.03], [-2.05, 8.97, 34.15], [-1.93, 6.52, 33.29], [-3.25, 9.93, 32.13], [-1.18, 8.36, 31.59], [-0.93, 5.79, 30.93], [-5.38, 4.22, 30.1], [-0.34, 7.7, 29.17], [-2.44, 2.05, 28.47]], "relaxed_positions_A": [[-1.57, 10.56, 6.94], [-0.6, 7.38, 6.94], [-4.68, 5.56, 8.21], [-1.83, 8.74, 8.21], [-3.89, 9.69, 8.17], [-2.61, 6.5, 8.17], [-0.55, 7.42, 9.53], [-1.62, 10.61, 9.53], [-3.82, 11.7, 10.36], [-2.69, 8.51, 10.36], [-4.07, 7.21, 11.65], [-2.45, 10.39, 11.65], [-0.37, 9.42, 11.66], [-6.14, 6.23, 11.66], [-2.68, 8.5, 12.94], [-3.83, 11.68, 12.94], [-1.66, 10.61, 13.8], [-0.51, 7.43, 13.8], [-4.61, 5.54, 15.08], [-1.9, 8.72, 15.08], [-3.97, 9.69, 15.08], [-2.54, 6.5, 15.08], [-0.51, 7.43, 16.36], [-1.66, 10.61, 16.36], [-3.83, 11.68, 17.22], [-2.68, 8.5, 17.22], [-4.07, 7.2, 18.5], [-2.44, 10.39, 18.5], [-0.37, 9.42, 18.5], [-6.14, 6.24, 18.5], [-2.68, 8.5, 19.78], [-3.83, 11.68, 19.78], [-1.66, 10.61, 20.64], [-0.51, 7.43, 20.64], [-4.62, 5.54, 21.92], [-1.9, 8.72, 21.93], [-3.96, 9.7, 21.92], [-2.54, 6.52, 21.91], [-0.54, 7.42, 23.22], [-1.63, 10.58, 23.24], [-3.8, 11.68, 24.05], [-2.69, 8.5, 24.11], [-4.07, 7.18, 25.36], [-2.46, 10.38, 25.39], [-0.4, 9.36, 25.49], [-6.11, 6.27, 25.29], [-2.91, 8.54, 26.72], [-3.68, 11.8, 26.6], [2.77, 4.19, 6.94], [-4.94, 7.38, 6.94], [-4.68, 11.93, 8.21], [-6.17, 8.74, 8.21], [0.45, 3.32, 8.17], [-6.95, 6.5, 8.17], [-4.89, 7.42, 9.53], [2.72, 4.24, 9.53], [0.52, 5.33, 10.36], [-7.03, 8.51, 10.36], [0.27, 0.84, 11.65], [1.89, 4.02, 11.65], [-4.71, 9.42, 11.66], [2.54, 6.23, 11.66], [-7.02, 8.5, 12.94], [0.51, 5.31, 12.94], [2.68, 4.24, 13.8], [-4.85, 7.43, 13.8], [-4.61, 11.91, 15.08], [-6.24, 8.72, 15.08], [0.37, 3.32, 15.08], [-6.88, 6.5, 15.08], [-4.85, 7.43, 16.36], [2.68, 4.24, 16.36], [0.51, 5.31, 17.22], [-7.02, 8.5, 17.22], [0.27, 0.83, 18.5], [1.9, 4.02, 18.5], [-4.71, 9.42, 18.5], [2.54, 6.24, 18.5], [-7.02, 8.5, 19.78], [0.51, 5.31, 19.78], [2.68, 4.24, 20.64], [-4.85, 7.43, 20.64], [-4.62, 11.91, 21.92], [-6.23, 8.72, 21.9], [0.37, 3.32, 21.91], [-6.88, 6.5, 21.92], [-4.83, 7.44, 23.19], [2.68, 4.23, 23.19], [0.55, 5.33, 24.04], [-7.05, 8.49, 24.01], [0.28, 0.84, 25.31], [1.86, 3.97, 25.31], [-4.77, 9.45, 25.35], [2.6, 6.17, 25.38], [-7.16, 8.56, 26.56], [0.54, 5.28, 26.57], [-1.57, 4.19, 6.94], [-0.6, 1.01, 6.94], [-0.34, 5.56, 8.21], [-1.83, 2.38, 8.21], [-3.89, 3.32, 8.17], [1.73, 6.5, 8.17], [-0.55, 1.05, 9.53], [-1.62, 4.24, 9.53], [-3.82, 5.33, 10.36], [-2.69, 2.14, 10.36], [0.27, 7.21, 11.65], [-2.45, 4.02, 11.65], [-0.37, 3.05, 11.66], [-1.8, 6.23, 11.66], [-2.68, 2.13, 12.94], [-3.83, 5.31, 12.94], [-1.66, 4.24, 13.8], [-0.51, 1.06, 13.8], [-0.27, 5.54, 15.08], [-1.9, 2.35, 15.08], [-3.97, 3.32, 15.08], [1.8, 6.5, 15.08], [-0.51, 1.06, 16.36], [-1.66, 4.24, 16.36], [-3.83, 5.31, 17.22], [-2.68, 2.13, 17.22], [0.27, 7.2, 18.5], [-2.44, 4.02, 18.5], [-0.37, 3.05, 18.5], [-1.8, 6.24, 18.5], [-2.68, 2.13, 19.78], [-3.83, 5.31, 19.78], [-1.66, 4.24, 20.64], [-0.51, 1.06, 20.64], [-0.28, 5.54, 21.91], [-1.9, 2.36, 21.92], [-3.97, 3.32, 21.89], [1.79, 6.51, 21.91], [-0.55, 1.04, 23.21], [-1.65, 4.25, 23.2], [-3.78, 5.32, 24.02], [-2.75, 2.16, 24.02], [0.32, 7.17, 25.34], [-2.48, 4.04, 25.37], [-0.42, 3.1, 25.29], [-1.74, 6.25, 25.41], [-2.5, 2.04, 26.45], [-3.85, 5.35, 26.53], [-6.0, 7.06, 39.12], [1.31, 4.1, 38.22], [-5.28, 8.92, 37.34], [-0.73, 3.2, 36.69], [-7.34, 8.02, 36.18], [0.07, 4.98, 35.0], [0.17, 2.55, 34.13], [-8.4, 6.51, 33.27], [-1.04, 3.45, 32.13], [1.08, 1.93, 31.47], [-7.47, 5.82, 30.89], [1.13, 4.15, 30.17], [-6.24, 7.47, 29.07], [-4.09, 8.68, 28.44], [-1.66, 3.87, 39.12], [-3.03, 7.29, 38.22], [-0.94, 5.73, 37.34], [-5.07, 6.39, 36.69], [-3.0, 4.84, 36.18], [-4.27, 8.16, 35.0], [-4.17, 5.74, 34.13], [-4.06, 3.3, 33.25], [-5.4, 6.62, 32.12], [-3.34, 5.09, 31.47], [-3.08, 2.58, 30.88], [-3.11, 7.33, 30.24], [-2.3, 4.41, 29.14], [-0.15, 5.33, 28.43], [-3.83, 10.24, 39.12], [-0.86, 0.92, 38.22], [-7.45, 5.73, 37.34], [1.44, 6.39, 36.69], [-5.17, 11.21, 36.18], [-2.1, 1.79, 35.0], [2.34, 5.74, 34.13], [-6.22, 9.65, 33.27], [1.18, 6.68, 32.07], [3.19, 5.11, 31.59], [-5.21, 8.93, 30.93], [-0.86, 1.04, 30.02], [-4.86, 10.9, 29.17], [-6.94, 5.19, 28.4], [0.51, 7.06, 39.12], [-5.2, 4.1, 38.22], [-3.11, 2.55, 37.34], [-2.9, 9.57, 36.69], [-0.83, 8.02, 36.18], [-6.44, 4.98, 35.0], [-2.0, 8.92, 34.13], [-1.89, 6.48, 33.23], [-3.17, 9.9, 32.1], [-1.13, 8.33, 31.54], [-0.9, 5.76, 30.9], [-5.36, 4.19, 29.98], [-0.29, 7.68, 29.15], [-2.4, 2.06, 28.43]], "largest_force_eV_per_A": 0.026}, "notes_on_the_results": {"warnings": ["Alone, the slab of Ni₃Sn₄ has rearranged, moving an atom of Ni by 2.4 Å. Its bare levels are that slab's, and the work is measured against it.", "The joined cell is the search's own, and wasn't started again from the lower bare film, so it may not be the lowest. A lower one would have a higher work, and could have another line-up and dipole.", "The comparison with measurements had each search's own bare slabs and joined cell, so it doesn't test a work that is found this way."], "why_null": "Values of work_of_separation_J_per_m2, electron_barrier_eV, hole_barrier_eV and interface_dipole_eV that aren't known to be sound are left out."}, "run_times": ["structure search with the learned potential PET-MAD and D3 (200 atoms): 542 s on 16 vCPUs (AMD EPYC).", "r²SCAN+rVV10 potentials and edges of a bulk crystal in our DFT code (16 atoms): 5 s on 16 vCPUs (AMD EPYC).", "HSE06 band edges of a bulk crystal in our DFT code (16 atoms): 9 s on 16 vCPUs (Intel Xeon).", "r²SCAN+rVV10 relaxation of a slab in our DFT code, 7 runs (56 to 200 atoms): 44 to 888 s each on 16 vCPUs (AMD EPYC).", "r²SCAN+rVV10 single point of a slab in our DFT code, 3 runs (200 atoms): 279 to 494 s each on 60 vCPUs (Intel Xeon).", "r²SCAN+rVV10 single point of a slab in our DFT code, 4 runs (56 to 144 atoms): 59 to 158 s each on 16 vCPUs (AMD EPYC).", "r²SCAN+rVV10 relaxation of the film that starts from the table's slab in our DFT code (56 atoms): 155 s on 16 vCPUs (Intel Xeon).", "r²SCAN+rVV10 single point of the film that starts from the table's slab in our DFT code (56 atoms): 126 s on 16 vCPUs (Intel Xeon).", "HSE06 band edges of YF₃, at listed points and over the zone, in our DFT code (16 atoms): 12 s on 16 vCPUs (AMD EPYC)."]}